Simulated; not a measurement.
{"formula": "La2GdB10O19", "space_group": "C2", "property": "magnetic ground state among collinear orders", "method": {"name": "r²SCAN", "program": "dft", "known_error": "On compounds whose moments are Gd's in our tests, it told rightly whether a magnet has a net moment or is an antiferromagnet in 74 of 88, and gave a net moment to 14 of the 68 antiferromagnets. Its competing phases and elements may have used any of our builds. Put on one zero, their energies agreed within 0.13 meV per atom in nine of ten, but about one magnetic run in fifty ended in another state."}, "notes": ["The moments are spins alone, and a site's is that within a sphere whose radius is about 0.4 of its atom's shortest bond.", "A label such as B1 counts that element's sites, in the structure's order.", "The gap in r²SCAN is typically 20 to 30% too narrow, by our tests."], "caution": "Some of these results are doubtful; see the notes after them.", "values": {"magnetic_order": "ferromagnetic", "kind_of_order_is_decided_in_this_method": false, "net_moment_μB_per_formula_unit": 8.0, "magnetisation_T": 0.28, "site_moments_μB": {"Gd": 6.89, "B1": 0.07, "O4": 0.04, "O5": 0.04}, "list_of_orders": [{"order": "spins opposed in half of the Gd–Gd pairs at 6.38 Å and all at 9.14 Å", "energy_meV_per_magnetic_atom": -0.3}, {"order": "spins opposed in half of the Gd–Gd pairs at 6.38 Å and half at 9.14 Å", "energy_meV_per_magnetic_atom": -0.3}, {"order": "spins opposed in half of the Gd–Gd pairs at 6.38 Å and none at 9.14 Å", "energy_meV_per_magnetic_atom": -0.2}, {"order": "parallel spins", "energy_meV_per_magnetic_atom": 0}, {"order": "spins opposed in all of the Gd–Gd pairs at 6.38 Å and none at 9.14 Å", "energy_meV_per_magnetic_atom": 0.1}]}, "structure": {"cell": {"a": 10.925, "b": 6.594, "c": 9.145, "beta": 92.23}, "sites": [["La", "4c", 0.1599, 0, 0.6386], ["Gd", "2a", 0, 0.1911, 0], ["B", "4c", 0.0325, 0.6761, 0.3813], ["B", "4c", 0.0721, 0.3119, 0.3774], ["B", "4c", 0.1124, 0.4489, 0.7641], ["B", "4c", 0.1732, 0.9835, 0.3007], ["B", "4c", 0.2282, 0.9829, 0.0342], ["O", "2b", 0, 0.2403, 0.5], ["O", "4c", 0.0119, 0.2975, 0.7552], ["O", "4c", 0.0751, 0.8806, 0.3788], ["O", "4c", 0.0714, 0.6477, 0.714], ["O", "4c", 0.1187, 0.5188, 0.3898], ["O", "4c", 0.1417, 0.0025, 0.1425], ["O", "4c", 0.1499, 0.4527, 0.9257], ["O", "4c", 0.1815, 0.1864, 0.3679], ["O", "4c", 0.1803, 0.0102, 0.8984], ["O", "4c", 0.214, 0.3723, 0.6814]], "relaxed_in": "r²SCAN", "starting_structure": "a guess, made by putting other elements into another crystal's structure, and relaxing or resizing it with learned potentials"}, "ground_state": {"method": "r²SCAN", "program": "dft", "energy_above_hull_meV_per_atom": 42}, "notes_on_the_results": {"notes": ["By their coarse meshes of k-points, the list's energies can be several meV off.", "The lowest orders that were compared lie within 1 meV per magnetic atom of each other, so in this method the crystal would order only below about 10 K, if at all, unless other pairs of spins couple more strongly.", "The crystal's relaxation moved far from the starting structure.", "The magnetic order is undecided, since the lowest states are too close to rank with confidence. One of them has opposed spins and no net moment, and the values are for another.", "No state is clearly lower than this one, of those found from seven collinear starts. The list's distances and energies, per Gd, are from rougher runs with fewer k-points, on the structure relaxed from parallel spins. With the full k-points, and relaxed only where that promised a gain, the best other state lies 0.3 meV per Gd lower. That is so slight that parallel spins are shown by convention. The list leaves out further states, from +510 up."]}}